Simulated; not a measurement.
{"formula": "FeRh6Ir", "space_group": "Fm-3m", "property": "magnetic ground state among collinear orders", "method": {"name": "r²SCAN", "program": "dft", "known_error": "On metals of V to Ni other than oxides and halides in our tests, it told rightly whether a magnet has a net moment or is an antiferromagnet in 82 of 96, made strong magnets' net moments 14% too large on average, and gave moments to 13 of 22 that have no magnetic order. Its competing phases and elements may have used any of our builds. Put on one zero, their energies agreed within 0.13 meV per atom in nine of ten, but about one magnetic run in fifty ended in another state."}, "notes": ["The moments are spins alone, and a site's is that within a sphere whose radius is about 0.4 of its atom's shortest bond.", "The values with spin–orbit coupling rest on a further run, with no atom moved and the spins started along c. All the others leave it out.", "Plain r²SCAN's moments in the antiferromagnetic metals that we tested were about right where the measured ones are large, but 1 to 2 μB too high where those are about 2 μB or less. Plain r²SCAN also gives moments, small or large, to many metals that have no magnetic order."], "caution": "Some of these results are doubtful; see the notes after them.", "values": {"magnetic_order": "antiferromagnetic", "kind_of_order_is_decided_in_this_method": true, "net_moment_μB_per_formula_unit": 0.0, "site_moments_μB": {"Fe": [3.49, -3.49], "Rh": [0.19, -0.19, 0.0]}, "with_spin_orbit": {"sizes_of_spin_moments_μB": {"Fe": 3.47, "Rh": {"from": 0.0, "to": 0.2}}}, "without_it_on_the_same_k_points": {"sizes_of_spin_moments_μB": {"Fe": 3.47, "Rh": {"from": 0.0, "to": 0.21}}}, "list_of_orders": [{"order": "the ground state's order (spins opposed in 2/3 of the Fe–Fe pairs at 5.37 Å)", "energy_meV_per_magnetic_atom": -90}, {"order": "spins opposed in half of the Fe–Fe pairs at 5.37 Å", "energy_meV_per_magnetic_atom": -52}, {"order": "parallel spins", "energy_meV_per_magnetic_atom": 0}, {"order": "no moments", "energy_meV_per_magnetic_atom": 1543}]}, "structure": {"cell": {"a": 7.59}, "sites": [["Fe", "4a", 0, 0, 0], ["Rh", "24d", 0, 0.25, 0.25], ["Ir", "4b", 0.5, 0.5, 0.5]], "relaxed_in": "r²SCAN", "starting_structure": "a guess, made by putting other elements into another crystal's structure, and relaxing or resizing it with learned potentials"}, "ground_state": {"method": "r²SCAN", "program": "dft", "energy_above_hull_meV_per_atom": 0}, "notes_on_the_results": {"notes": ["By their coarse meshes of k-points, the list's energies can be several meV off.", "Spins are opposed in 2/3 of the Fe–Fe pairs at 5.37 Å and in none at 7.59 Å. The spins form alternating (100) layers, 3.8 Å apart.", "This is the lowest state found from four collinear starts. The list's distances and energies, per Fe, are from rougher runs with fewer k-points, on the structure relaxed from parallel spins. With the two compared states relaxed and with the full k-points, this state lies 92 meV per Fe below parallel spins.", "In its magnetic order, a distortion strains the crystal by up to 0.2%, which is averaged out in the structure that is given."]}}